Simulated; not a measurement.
{"material": "R3m InSe(0001) on P-3m1 CaMg₂N₂(0001)", "family": "junctions of semiconductors and insulators", "design": {"substrate": "CaMg2N2", "film": "InSe R3m", "fit": 1}, "method": "One abrupt interface between two stoichiometric slabs in vacuum, at 0 K, with the film strained to the substrate. Indices are on the axes of each space group's standard setting. Each crystal was relaxed beforehand in r²SCAN+rVV10 in VASP. The learned potential PET-MAD ranked its faces and endings, and with D3 chose the arrangement, and but for magnetic metals and some other magnets set the film's thinning and inner displacements and each slab's far face, which DFT holds as they are. r²SCAN+rVV10 in our DFT code (PAW, 480 eV, dipole correction) relaxed up to 6 Å on each side of the interface, and the same atoms of each slab alone, for up to three pairs of endings. The values are those of the pair with the highest work of separation less the cost of its two cuts, which is the potential's less what the bare slabs gain in DFT. Band edges are those of the unstrained bulk crystals in HSE06, plus any spin–orbit shift from r²SCAN in VASP, lined up by the atoms' potentials in each slab's middle, and followed to the interface along any field there.", "check_against_measurements": {"summary": "The valence offsets were compared with published measurements on 103 pairs, whatever face was measured, and the conduction offsets on 40, many of them derived from measured gaps. They were 0.91 and 0.93 eV off (root mean square). Half of the valence offsets were within 0.38 eV, but 19 missed by over 1 eV, and the worst by 3.9 eV. Sorted afterwards, those with a face that is said to be made neutral by a partly filled plane, or with a warning of a field, did no better than predicting no change, and those with a gap of over 6 eV were about 1.2 eV off. The work and the dipole are unchecked. About a fifth of the library was added after this comparison: most of its magnets, ordered alloys and semimetals, every crystal of over 24 atoms, and those with Pr, Nd or a noble gas.", "properties": {"valence offset": {"bar": "missed, with a mean error in a change of 0.92 eV, against a bar of 0.35 and 1.76 for predicting no change", "least_change_taken_as_resolved": "0.95 eV"}, "conduction offset": {"bar": "missed, with a mean error in a change of 0.70 eV, against a bar of 0.35 and 1.42 for predicting no change", "least_change_taken_as_resolved": "0.95 eV"}}}, "known_limit": "Our DFT code often warns that a k-mesh, which is shifted off Γ, lacks the crystal's symmetry. For 107 bulk crystals with that warning, the HSE06 gaps were within 0.1 eV of VASP's. Its effect on the slabs is untested.", "warnings": ["Nothing tests how far the two crystals would react in time, or whether this interface could be grown. Other faces, endings or oxygen contents can give very different values."], "caution": "Some of these results are doubtful; see the notes after them.", "substrate": {"formula": "CaMg2N2", "space_group": "P-3m1", "lattice_lengths_A": [3.523, 3.523, 6.041], "face": "(0001)", "cells_in_the_ending": 1, "outer_planes_before_relaxing": "Mg, N at 0.6 Å, Ca at 2.2 Å", "on_the_relaxed_bare_face": "each element's outermost atom lies at a depth of 0.0 Å for Mg, 0.6 Å for N and 2.2 Å for Ca", "hse06_gap_eV": 3.31, "r2scan_rvv10_gap_without_spin_orbit_coupling_eV": 2.78, "spin_orbit_coupling_included": false, "bare_ionisation_energy_eV": 3.78, "bare_electron_affinity_eV": 0.47}, "film": {"formula": "InSe", "space_group": "R3m", "lattice_lengths_A": [4.022, 4.022, 25.297], "face": "(0001)", "cells_in_the_ending": 1, "outer_planes_before_relaxing": "Se, In at 1.3 Å", "on_the_relaxed_bare_face": "each element's outermost atom lies at a depth of 0.0 Å for Se and 1.2 Å for In", "note": "The lattice lengths are the unstrained crystal's, and the bare levels the strained film's.", "hse06_gap_eV": 1.12, "r2scan_rvv10_gap_without_spin_orbit_coupling_eV": 0.8, "spin_orbit_coupling_included": true, "bare_ionisation_energy_eV": 5.69, "bare_electron_affinity_eV": 4.57}, "fit": "3 cells of InSe(0001) on 4 of CaMg₂N₂(0001), with [1-100] along [11-20], in 43.0 Å² and 96 atoms; the film is strained by +1.1% and +1.1% in the plane and −0.7% along its normal", "values": {"valence_offset_eV": -0.97, "conduction_offset_eV": -3.15, "work_of_separation_J_per_m2": 0.41, "shortest_distance_across_A": 2.95, "interface_dipole_eV": 0.95, "alignment": "staggered (type II), with the lower conduction edge in InSe and the higher valence edge in CaMg₂N₂"}, "standard_errors": {"valence_offset_eV": 0.2, "conduction_offset_eV": 0.2, "interface_dipole_eV": 0.2}, "definitions": {"valence_offset_eV": "The film's valence edge less the substrate's.", "conduction_offset_eV": "The film's conduction edge less the substrate's.", "work_of_separation_J_per_m2": "The energy to part the interface into two relaxed slabs, with the film still strained.", "shortest_distance_across_A": "The shortest distance between an atom of the substrate and one of the film.", "interface_dipole_eV": "How far joining raises the film's levels against the substrate's, from where a common vacuum level puts them.", "standard_errors": "Rough allowances for tied endings, a field in a slab, charge in r²SCAN's bands or a semimetal's gap on the k-mesh. They aren't statistical, and leave out the method's own error."}, "search": ["the learned potential PET-MAD, with D3's dispersion, relaxed 32 placings, and has a work of separation of 0.69 J/m² for this one", "CaMg₂N₂ ends, before relaxing and in one cell of its face, in Mg, N at 0.6 Å, Ca at 2.2 Å", "InSe ends, before relaxing and in one cell of its face, in Se, In at 1.3 Å"], "other_endings": [], "bonding": "shortest distance across 2.95 Å (Se–Mg, the film's atom first); contacts within 1.17 times their covalent radii and 0.7 Å of both atoms' shortest: Se–Mg 4.7 per nm² at 2.95–2.96 Å", "structure": {"cell_A": [[7.046, 0.0, 0.0], [-3.523, 6.102, 0.0], [0.0, 0.0, 56.0]], "symbols": "Mg N Ca N Mg Mg N Ca N Mg Mg N Ca N Mg Mg N Ca N Mg Mg N Ca N Mg Mg N Ca N Mg Mg N Ca N Mg Mg N Ca N Mg Mg N Ca N Mg Mg N Ca N Mg Mg N Ca N Mg Mg N Ca N Mg Se In In Se Se In In Se Se In In Se Se In In Se Se In In Se Se In In Se Se In In Se Se In In Se Se In In Se", "substrate_atoms": 60, "positions_from_the_learned_potential_A": [[1.76, 1.02, 7.36], [0.0, 2.04, 7.95], [0.01, 0.0, 9.55], [1.76, 1.02, 11.18], [0.0, 2.03, 11.72], [1.76, 1.02, 13.41], [-0.0, 2.03, 13.97], [0.0, 0.0, 15.59], [1.76, 1.02, 17.21], [-0.0, 2.03, 17.76], [1.76, 1.02, 19.47], [0.0, 2.03, 19.97], [-3.51, 6.1, 21.65], [1.75, 1.0, 23.18], [-0.0, 2.02, 23.83], [0.0, 4.07, 7.36], [-1.76, 5.09, 7.95], [-1.75, 3.06, 9.55], [0.0, 4.07, 11.18], [-1.76, 5.09, 11.72], [-0.0, 4.07, 13.41], [-1.76, 5.09, 13.97], [-1.76, 3.05, 15.59], [-0.0, 4.07, 17.21], [-1.76, 5.09, 17.76], [-0.0, 4.07, 19.47], [-1.76, 5.09, 19.97], [5.28, 3.05, 21.65], [0.02, 4.06, 23.16], [-1.74, 5.06, 23.86], [5.28, 1.02, 7.36], [3.52, 2.04, 7.95], [3.53, 0.0, 9.55], [5.29, 1.02, 11.18], [3.52, 2.03, 11.72], [5.28, 1.02, 13.41], [3.52, 2.03, 13.97], [3.52, 0.0, 15.59], [5.28, 1.02, 17.21], [3.52, 2.03, 17.76], [5.28, 1.02, 19.47], [3.52, 2.04, 19.97], [0.0, 6.1, 21.65], [5.27, 1.03, 23.16], [3.49, 2.04, 23.86], [3.52, 4.07, 7.36], [1.76, 5.09, 7.95], [1.77, 3.06, 9.55], [3.52, 4.07, 11.18], [1.76, 5.09, 11.72], [3.52, 4.07, 13.41], [1.76, 5.09, 13.97], [1.76, 3.05, 15.59], [3.52, 4.07, 17.21], [1.76, 5.09, 17.76], [3.52, 4.07, 19.46], [1.76, 5.08, 19.97], [1.76, 3.06, 21.65], [3.53, 4.07, 23.19], [1.78, 5.1, 23.84], [1.38, 0.39, 48.64], [3.73, 0.39, 47.39], [3.72, 0.39, 44.6], [1.37, 4.46, 43.35], [3.72, 0.39, 40.26], [2.55, 2.42, 39.02], [2.55, 2.43, 36.22], [3.72, 0.39, 34.98], [2.55, 2.42, 31.89], [4.9, 2.42, 30.66], [1.4, 4.46, 27.83], [2.55, 2.39, 26.55], [4.9, 2.42, 48.64], [0.2, 2.42, 47.39], [0.2, 2.43, 44.6], [1.37, 0.39, 43.35], [0.2, 2.42, 40.26], [-0.98, 4.46, 39.02], [-0.98, 4.46, 36.22], [0.2, 2.43, 34.98], [-0.98, 4.46, 31.89], [1.37, 4.46, 30.66], [1.37, 0.36, 27.87], [-0.98, 4.45, 26.56], [1.38, 4.46, 48.64], [3.73, 4.46, 47.39], [3.72, 4.46, 44.6], [4.9, 2.43, 43.35], [3.72, 4.46, 40.26], [6.07, 0.39, 39.02], [6.07, 0.39, 36.22], [3.72, 4.46, 34.98], [6.07, 0.39, 31.89], [1.37, 0.39, 30.67], [4.9, 2.39, 27.85], [6.1, 0.38, 26.5]], "relaxed_positions_A": [[1.76, 1.02, 7.36], [0.0, 2.04, 7.95], [0.01, 0.0, 9.55], [1.76, 1.02, 11.18], [0.0, 2.03, 11.72], [1.76, 1.02, 13.41], [0.0, 2.03, 13.97], [0.0, 0.0, 15.59], [1.76, 1.02, 17.21], [0.0, 2.03, 17.76], [1.76, 1.02, 19.46], [0.0, 2.03, 20.01], [-3.51, 6.1, 21.64], [1.75, 1.0, 23.2], [0.0, 2.03, 23.83], [0.0, 4.07, 7.36], [-1.76, 5.09, 7.95], [-1.75, 3.06, 9.55], [0.0, 4.07, 11.18], [-1.76, 5.09, 11.72], [0.0, 4.07, 13.41], [-1.76, 5.09, 13.97], [-1.76, 3.05, 15.59], [0.0, 4.07, 17.21], [-1.76, 5.09, 17.76], [-0.0, 4.07, 19.47], [-1.76, 5.09, 20.01], [5.28, 3.05, 21.65], [0.02, 4.06, 23.19], [-1.75, 5.07, 23.85], [5.28, 1.02, 7.36], [3.52, 2.04, 7.95], [3.53, 0.0, 9.55], [5.29, 1.02, 11.18], [3.52, 2.03, 11.72], [5.28, 1.02, 13.41], [3.52, 2.03, 13.97], [3.52, 0.0, 15.59], [5.28, 1.02, 17.21], [3.52, 2.03, 17.76], [5.28, 1.02, 19.47], [3.52, 2.04, 20.01], [-0.0, 6.1, 21.65], [5.27, 1.03, 23.19], [3.5, 2.04, 23.85], [3.52, 4.07, 7.36], [1.76, 5.09, 7.95], [1.77, 3.06, 9.55], [3.52, 4.07, 11.18], [1.76, 5.09, 11.72], [3.52, 4.07, 13.41], [1.76, 5.09, 13.97], [1.76, 3.05, 15.59], [3.52, 4.07, 17.21], [1.76, 5.09, 17.76], [3.52, 4.07, 19.46], [1.76, 5.08, 20.01], [1.76, 3.05, 21.64], [3.53, 4.08, 23.2], [1.78, 5.1, 23.83], [1.39, 0.38, 48.68], [3.74, 0.38, 47.43], [3.73, 0.38, 44.64], [1.38, 4.45, 43.4], [3.73, 0.38, 40.3], [2.56, 2.41, 39.06], [2.56, 2.41, 36.27], [3.73, 0.38, 35.02], [2.56, 2.41, 31.93], [4.91, 2.41, 30.7], [1.4, 4.46, 27.9], [2.55, 2.39, 26.63], [4.91, 2.41, 48.68], [0.21, 2.41, 47.43], [0.21, 2.41, 44.64], [1.38, 0.38, 43.4], [0.21, 2.41, 40.3], [-0.97, 4.44, 39.06], [-0.97, 4.45, 36.27], [0.21, 2.41, 35.02], [-0.97, 4.44, 31.93], [1.38, 4.44, 30.7], [1.36, 0.36, 27.92], [-0.98, 4.45, 26.64], [1.39, 4.45, 48.68], [3.74, 4.44, 47.43], [3.73, 4.45, 44.64], [4.91, 2.41, 43.4], [3.73, 4.44, 40.3], [6.08, 0.38, 39.06], [6.08, 0.38, 36.27], [3.73, 4.45, 35.02], [6.08, 0.38, 31.93], [1.38, 0.38, 30.7], [4.89, 2.4, 27.9], [6.09, 0.38, 26.59]], "largest_force_eV_per_A": 0.013}, "notes_on_the_results": {"warnings": ["The slab of InSe carries a field, by which its levels are put 0.18 eV lower at the interface than in its middle. The values are less sure for that.", "In r²SCAN's narrower gaps the two crystals' bands overlap, so charge that passes between them may make the offsets too small."]}, "run_times": ["structure search with the learned potential PET-MAD and D3 (96 atoms): 107 s on 16 vCPUs (AMD EPYC).", "r²SCAN+rVV10 potentials and edges of a bulk crystal in our DFT code, 2 runs (4 to 5 atoms): 5 to 8 s each on 16 vCPUs (AMD EPYC, Intel Xeon).", "HSE06 band edges of a bulk crystal in our DFT code, 2 runs (4 to 5 atoms): 5 to 13 s each on 16 vCPUs (AMD EPYC).", "r²SCAN+rVV10 relaxation of a slab in our DFT code, 3 runs (36 to 96 atoms): 39 to 537 s each on 16 vCPUs (AMD EPYC, Intel Xeon).", "r²SCAN+rVV10 single point of a slab in our DFT code, 3 runs (36 to 96 atoms): 34 to 148 s each on 16 vCPUs (AMD EPYC)."]}